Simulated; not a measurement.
{"material": "Ama2 Sr₂SnS₄(010) on R-3c ScBO₃(10-14)", "family": "junctions of semiconductors and insulators", "design": {"substrate": "ScBO3", "film": "Sr2SnS4", "fit": 1}, "method": "One abrupt interface between two stoichiometric slabs in vacuum, at 0 K, with the film strained to the substrate. Indices are on the axes of each space group's standard setting. Each crystal was relaxed beforehand in r²SCAN+rVV10 in VASP. The learned potential PET-MAD ranked its faces and endings, and with D3 chose the arrangement, and but for magnetic metals and some other magnets set the film's thinning and inner displacements and each slab's far face, which DFT holds as they are. r²SCAN+rVV10 in our DFT code (PAW, 480 eV, dipole correction) relaxed up to 6 Å on each side of the interface, and the same atoms of each slab alone, for up to three pairs of endings. The values are those of the pair with the highest work of separation less the cost of its two cuts, which is the potential's less what the bare slabs gain in DFT. Band edges are those of the unstrained bulk crystals in HSE06, plus any spin–orbit shift from r²SCAN in VASP, lined up by the atoms' potentials in each slab's middle, and followed to the interface along any field there.", "check_against_measurements": {"summary": "The valence offsets were compared with published measurements on 103 pairs, whatever face was measured, and the conduction offsets on 40, many of them derived from measured gaps. They were 0.91 and 0.93 eV off (root mean square). Half of the valence offsets were within 0.38 eV, but 19 missed by over 1 eV, and the worst by 3.9 eV. Sorted afterwards, those with a face that is said to be made neutral by a partly filled plane, or with a warning of a field, did no better than predicting no change, and those with a gap of over 6 eV were about 1.2 eV off. The work and the dipole are unchecked. About a fifth of the library was added after this comparison: most of its magnets, ordered alloys and semimetals, every crystal of over 24 atoms, and those with Pr, Nd or a noble gas.", "properties": {"valence offset": {"bar": "missed, with a mean error in a change of 0.92 eV, against a bar of 0.35 and 1.76 for predicting no change", "least_change_taken_as_resolved": "0.95 eV"}, "conduction offset": {"bar": "missed, with a mean error in a change of 0.70 eV, against a bar of 0.35 and 1.42 for predicting no change", "least_change_taken_as_resolved": "0.95 eV"}}}, "known_limit": "Our DFT code often warns that a k-mesh, which is shifted off Γ, lacks the crystal's symmetry. For 107 bulk crystals with that warning, the HSE06 gaps were within 0.1 eV of VASP's. Its effect on the slabs is untested.", "warnings": ["Nothing tests how far the two crystals would react in time, or whether this interface could be grown. Other faces, endings or oxygen contents can give very different values."], "caution": "Some of these results are doubtful; see the notes after them.", "substrate": {"formula": "ScBO3", "space_group": "R-3c", "lattice_lengths_A": [4.764, 4.764, 15.254], "face": "(10-14)", "cells_in_the_ending": 1, "outer_planes_before_relaxing": "O₂, Sc₂B₂O₂ at 0.8 Å, O₂ at 1.6 Å, O₂ at 2.8 Å", "on_the_relaxed_bare_face": "each element's outermost atom lies at a depth of 0.0 Å for O, 0.7 Å for B and 0.8 Å for Sc", "hse06_gap_eV": 6.32, "r2scan_rvv10_gap_without_spin_orbit_coupling_eV": 4.82, "spin_orbit_coupling_included": false, "bare_ionisation_energy_eV": 8.4, "bare_electron_affinity_eV": 2.09}, "film": {"formula": "Sr2SnS4", "space_group": "Ama2", "lattice_lengths_A": [9.994, 10.327, 7.275], "face": "(010)", "cells_in_the_ending": 1, "outer_planes_before_relaxing": "Sr, S₂ at 0.7 Å, Sr at 2.0 Å, SnS₂ at 2.3 Å (the cut goes through a plane of Sr₂, and leaves it partly filled, with Sr)", "on_the_relaxed_bare_face": "each element's outermost atom lies at a depth of 0.0 Å for Sr, 0.1 Å for S and 1.8 Å for Sn", "note": "The lattice lengths are the unstrained crystal's, and the bare levels the strained film's.", "hse06_gap_eV": 3.59, "r2scan_rvv10_gap_without_spin_orbit_coupling_eV": 3.03, "spin_orbit_coupling_included": true, "bare_ionisation_energy_eV": 5.32, "bare_electron_affinity_eV": 1.73}, "fit": "1 cell of Sr₂SnS₄(010) on 2 of ScBO₃(10-14), with [001] along [20-2-1], in 71.4 Å² and 196 atoms; the film is strained by +3.0% and −4.7% in the plane and +1.7% along its normal", "values": {"valence_offset_eV": 2.6, "conduction_offset_eV": -0.13, "work_of_separation_J_per_m2": 0.57, "shortest_distance_across_A": 2.34, "interface_dipole_eV": -0.48, "alignment": "between types I and II, as the two conduction edges are nearly level"}, "standard_errors": {}, "definitions": {"valence_offset_eV": "The film's valence edge less the substrate's.", "conduction_offset_eV": "The film's conduction edge less the substrate's.", "work_of_separation_J_per_m2": "The energy to part the interface into two relaxed slabs, with the film still strained.", "shortest_distance_across_A": "The shortest distance between an atom of the substrate and one of the film.", "interface_dipole_eV": "How far joining raises the film's levels against the substrate's, from where a common vacuum level puts them."}, "search": ["the learned potential PET-MAD, with D3's dispersion, relaxed 32 placings, and has a work of separation of 0.61 J/m² for this one", "ScBO₃ ends, before relaxing and in one cell of its face, in O₂, Sc₂B₂O₂ at 0.8 Å, O₂ at 1.6 Å, O₂ at 2.8 Å", "Sr₂SnS₄ ends, before relaxing and in one cell of its face, in Sr, S₂ at 0.7 Å, Sr at 2.0 Å, SnS₂ at 2.3 Å (the cut goes through a plane of Sr₂, and leaves it partly filled, with Sr)"], "other_endings": [], "bonding": "shortest distance across 2.34 Å (Sr–O, the film's atom first); contacts within 1.17 times their covalent radii and 0.7 Å of both atoms' shortest: Sr–O 4.2 per nm² at 2.34–2.97 Å, S–Sc 2.8 per nm² at 2.69–2.70 Å, Sr–B 1.4 per nm² at 2.94 Å", "structure": {"cell_A": [[0.0, 7.491, 0.0], [-9.529, 0.0, 0.0], [0.0, 0.0, 53.76]], "symbols": "O O Sc Sc B B O O O O O O Sc Sc B B O O O O O O Sc Sc B B O O O O O O Sc Sc B B O O O O O O Sc Sc B B O O O O O O Sc Sc B B O O O O O O Sc Sc B B O O O O O O Sc Sc B B O O O O O O Sc Sc B B O O O O O O Sc Sc B B O O O O O O Sc Sc B B O O O O O O Sc Sc B B O O O O O O Sc Sc B B O O O O O O Sc Sc B B O O O O Sr S S Sr Sn S S S S Sn Sr S S Sr Sr S S Sr Sn S S S S Sn Sr S S Sr Sr S S Sr Sn S S S S Sn Sr S S Sr Sr S S Sr Sn S S S S Sn Sr S S Sr", "substrate_atoms": 140, "positions_from_the_learned_potential_A": [[-3.19, 5.29, 6.83], [-1.58, 1.55, 6.83], [-4.85, 0.56, 7.68], [-4.68, 4.3, 7.68], [-2.34, 2.4, 7.53], [-2.42, 6.15, 7.53], [-3.74, 2.39, 7.47], [-1.03, 6.14, 7.47], [-1.72, 3.33, 8.39], [-3.04, 7.08, 8.39], [-0.68, 0.82, 9.61], [-4.08, 4.57, 9.61], [-2.36, 3.57, 10.37], [-2.41, 7.32, 10.37], [-4.78, 5.46, 10.4], [-4.75, 1.71, 10.4], [-1.38, 5.46, 10.38], [-3.38, 1.71, 10.38], [-4.08, 6.33, 11.2], [-0.68, 2.58, 11.2], [-3.07, 3.86, 12.37], [-1.69, 0.11, 12.37], [-4.76, 6.61, 13.18], [-4.76, 2.86, 13.18], [-2.38, 0.99, 13.18], [-2.38, 4.74, 13.18], [-3.76, 0.99, 13.18], [-1.0, 4.74, 13.18], [-1.69, 1.87, 13.99], [-3.07, 5.61, 13.99], [-0.69, 6.89, 15.17], [-4.07, 3.14, 15.17], [-2.38, 2.15, 15.98], [-2.38, 5.89, 15.98], [-4.76, 4.02, 15.98], [-4.76, 0.27, 15.98], [-1.38, 4.02, 15.98], [-3.38, 0.27, 15.98], [-4.07, 4.9, 16.79], [-0.69, 1.15, 16.79], [-3.07, 2.43, 17.97], [-1.69, 6.17, 17.97], [-4.76, 5.18, 18.78], [-4.76, 1.43, 18.78], [-2.38, 7.05, 18.78], [-2.38, 3.3, 18.78], [-3.76, 7.05, 18.78], [-1.0, 3.3, 18.78], [-1.69, 0.44, 19.59], [-3.07, 4.18, 19.59], [-0.68, 5.43, 20.74], [-4.11, 1.7, 20.75], [-2.46, 0.71, 21.58], [-2.33, 4.47, 21.57], [-4.79, 2.59, 21.54], [-4.78, 6.33, 21.61], [-1.4, 2.56, 21.61], [-3.4, 6.3, 21.6], [-4.07, 3.49, 22.29], [-0.71, 7.22, 22.29], [-3.04, 0.91, 23.6], [-1.73, 4.81, 23.6], [-4.61, 3.81, 24.19], [-4.83, 0.02, 24.51], [-2.33, 5.69, 24.5], [-2.41, 1.85, 24.4], [-3.71, 5.69, 24.6], [-1.02, 1.82, 24.5], [-1.52, 6.52, 25.24], [-3.15, 2.8, 25.03], [-7.95, 5.29, 6.83], [-6.34, 1.55, 6.83], [-0.08, 0.56, 7.68], [-9.45, 4.3, 7.68], [-7.11, 2.4, 7.53], [-7.19, 6.15, 7.53], [-8.5, 2.39, 7.47], [-5.8, 6.14, 7.47], [-6.49, 3.33, 8.39], [-7.81, 7.08, 8.39], [-5.45, 0.82, 9.61], [-8.85, 4.57, 9.61], [-7.12, 3.57, 10.37], [-7.18, 7.32, 10.37], [-0.01, 5.46, 10.4], [-9.52, 1.71, 10.4], [-6.15, 5.46, 10.38], [-8.15, 1.71, 10.38], [-8.85, 6.33, 11.2], [-5.45, 2.58, 11.2], [-7.84, 3.86, 12.37], [-6.46, 0.11, 12.37], [-9.53, 6.61, 13.18], [-9.53, 2.86, 13.18], [-7.15, 0.99, 13.18], [-7.15, 4.74, 13.18], [-8.53, 0.99, 13.18], [-5.77, 4.74, 13.18], [-6.46, 1.87, 13.99], [-7.84, 5.61, 13.99], [-5.45, 6.89, 15.17], [-8.84, 3.14, 15.17], [-7.15, 2.15, 15.98], [-7.15, 5.89, 15.98], [-9.53, 4.02, 15.98], [-9.53, 0.27, 15.98], [-6.14, 4.02, 15.98], [-8.15, 0.27, 15.98], [-8.84, 4.9, 16.79], [-5.45, 1.15, 16.79], [-7.84, 2.43, 17.97], [-6.46, 6.17, 17.97], [-9.53, 5.18, 18.78], [-9.53, 1.43, 18.78], [-7.15, 7.05, 18.78], [-7.15, 3.3, 18.78], [-8.53, 7.05, 18.78], [-5.77, 3.3, 18.78], [-6.46, 0.44, 19.59], [-7.84, 4.18, 19.59], [-5.49, 5.47, 20.8], [-8.83, 1.73, 20.8], [-7.12, 0.69, 21.54], [-7.18, 4.45, 21.6], [-0.02, 2.58, 21.61], [-9.52, 6.32, 21.52], [-6.16, 2.59, 21.59], [-8.16, 6.33, 21.58], [-8.9, 3.48, 22.44], [-5.43, 7.22, 22.43], [-7.79, 0.93, 23.5], [-6.47, 4.71, 23.58], [-0.07, 3.76, 24.48], [-0.04, 7.46, 24.13], [-7.13, 5.63, 24.4], [-7.17, 1.9, 24.27], [-8.52, 5.64, 24.45], [-5.8, 1.97, 24.46], [-6.4, 6.49, 25.14], [-7.95, 2.73, 24.99], [-2.39, 2.95, 46.93], [-0.1, 1.2, 46.75], [-5.08, 3.89, 46.81], [-5.01, 6.46, 45.31], [-0.16, 6.92, 45.16], [-1.97, 5.27, 45.19], [-7.82, 5.43, 45.07], [-3.16, 1.35, 44.72], [-6.83, 1.26, 44.35], [-5.08, 2.79, 44.65], [-9.24, 2.97, 44.18], [-0.3, 0.38, 42.93], [-4.97, 4.49, 42.92], [-2.53, 6.19, 42.24], [-7.35, 6.46, 42.2], [-0.1, 4.51, 41.62], [-4.87, 0.28, 41.5], [-4.85, 2.91, 40.28], [-0.11, 2.86, 39.88], [-2.0, 1.41, 39.84], [-7.73, 1.43, 39.85], [-2.96, 5.18, 39.39], [-6.76, 5.16, 39.39], [-4.87, 6.61, 39.36], [-0.08, 6.65, 38.96], [-0.11, 4.03, 37.74], [-4.87, 0.76, 37.62], [-2.49, 2.54, 36.99], [-7.25, 2.55, 37.0], [-0.1, 0.76, 36.37], [-4.87, 4.03, 36.25], [-4.85, 6.65, 35.03], [-0.11, 6.61, 34.63], [-2.0, 5.16, 34.6], [-7.73, 5.18, 34.6], [-2.96, 1.43, 34.14], [-6.76, 1.41, 34.14], [-4.87, 2.87, 34.11], [-0.08, 2.91, 33.71], [-0.11, 0.28, 32.49], [-4.87, 4.51, 32.37], [-2.5, 6.38, 31.71], [-7.43, 6.1, 31.52], [-0.16, 4.24, 31.09], [-5.1, 0.21, 30.93], [-4.47, 2.89, 29.97], [-0.29, 2.67, 29.28], [-2.14, 1.26, 29.62], [-8.2, 0.87, 28.98], [-2.95, 5.18, 29.0], [-6.57, 4.88, 28.84], [-4.88, 6.58, 28.79], [-1.02, 6.77, 27.68], [-0.16, 3.95, 27.21], [-4.53, 0.77, 27.11], [-6.96, 2.58, 27.1]], "relaxed_positions_A": [[-3.19, 5.29, 6.83], [-1.58, 1.55, 6.83], [-4.85, 0.56, 7.68], [-4.68, 4.3, 7.68], [-2.34, 2.4, 7.53], [-2.42, 6.15, 7.53], [-3.74, 2.39, 7.47], [-1.03, 6.14, 7.47], [-1.72, 3.33, 8.39], [-3.04, 7.08, 8.39], [-0.68, 0.82, 9.61], [-4.08, 4.57, 9.61], [-2.36, 3.57, 10.37], [-2.41, 7.32, 10.37], [-4.78, 5.46, 10.4], [-4.75, 1.71, 10.4], [-1.38, 5.46, 10.38], [-3.38, 1.71, 10.38], [-4.08, 6.33, 11.2], [-0.68, 2.58, 11.2], [-3.07, 3.86, 12.37], [-1.69, 0.11, 12.37], [-4.76, 6.61, 13.18], [-4.76, 2.86, 13.18], [-2.38, 0.99, 13.18], [-2.38, 4.74, 13.18], [-3.76, 0.99, 13.18], [-1.0, 4.74, 13.18], [-1.69, 1.87, 13.99], [-3.07, 5.61, 13.99], [-0.69, 6.89, 15.17], [-4.07, 3.14, 15.17], [-2.38, 2.15, 15.98], [-2.38, 5.89, 15.98], [-4.76, 4.02, 15.98], [-4.76, 0.27, 15.98], [-1.38, 4.02, 15.98], [-3.38, 0.27, 15.98], [-4.07, 4.9, 16.79], [-0.69, 1.15, 16.79], [-3.07, 2.43, 17.97], [-1.69, 6.17, 17.97], [-4.76, 5.18, 18.78], [-4.76, 1.43, 18.78], [-2.38, 7.05, 18.78], [-2.38, 3.3, 18.78], [-3.76, 7.05, 18.78], [-1.0, 3.3, 18.78], [-1.69, 0.44, 19.59], [-3.07, 4.18, 19.59], [-0.68, 5.45, 20.74], [-4.1, 1.71, 20.75], [-2.46, 0.72, 21.59], [-2.33, 4.48, 21.58], [-4.79, 2.6, 21.54], [-4.78, 6.33, 21.61], [-1.4, 2.57, 21.61], [-3.39, 6.31, 21.59], [-4.06, 3.49, 22.31], [-0.71, 7.22, 22.29], [-3.04, 0.91, 23.59], [-1.73, 4.82, 23.6], [-4.61, 3.82, 24.21], [-4.83, 0.04, 24.53], [-2.33, 5.7, 24.5], [-2.4, 1.86, 24.4], [-3.71, 5.7, 24.6], [-1.01, 1.83, 24.47], [-1.52, 6.53, 25.24], [-3.13, 2.8, 25.02], [-7.95, 5.29, 6.83], [-6.34, 1.55, 6.83], [-0.08, 0.56, 7.68], [-9.45, 4.3, 7.68], [-7.11, 2.4, 7.53], [-7.19, 6.15, 7.53], [-8.5, 2.39, 7.47], [-5.8, 6.14, 7.47], [-6.49, 3.33, 8.39], [-7.81, 7.08, 8.39], [-5.45, 0.82, 9.61], [-8.85, 4.57, 9.61], [-7.12, 3.57, 10.37], [-7.18, 7.32, 10.37], [-0.01, 5.46, 10.4], [-9.52, 1.71, 10.4], [-6.15, 5.46, 10.38], [-8.15, 1.71, 10.38], [-8.85, 6.33, 11.2], [-5.45, 2.58, 11.2], [-7.84, 3.86, 12.37], [-6.46, 0.11, 12.37], [-9.53, 6.61, 13.18], [-9.53, 2.86, 13.18], [-7.15, 0.99, 13.18], [-7.15, 4.74, 13.18], [-8.53, 0.99, 13.18], [-5.77, 4.74, 13.18], [-6.46, 1.87, 13.99], [-7.84, 5.61, 13.99], [-5.45, 6.89, 15.17], [-8.84, 3.14, 15.17], [-7.15, 2.15, 15.98], [-7.15, 5.89, 15.98], [-9.53, 4.02, 15.98], [-9.53, 0.27, 15.98], [-6.14, 4.02, 15.98], [-8.15, 0.27, 15.98], [-8.84, 4.9, 16.79], [-5.45, 1.15, 16.79], [-7.84, 2.43, 17.97], [-6.46, 6.17, 17.97], [-9.53, 5.18, 18.78], [-9.53, 1.43, 18.78], [-7.15, 7.05, 18.78], [-7.15, 3.3, 18.78], [-8.53, 7.05, 18.78], [-5.77, 3.3, 18.78], [-6.46, 0.44, 19.59], [-7.84, 4.18, 19.59], [-5.48, 5.48, 20.78], [-8.84, 1.73, 20.79], [-7.11, 0.69, 21.55], [-7.18, 4.45, 21.61], [-0.02, 2.59, 21.61], [-9.52, 6.33, 21.51], [-6.15, 2.59, 21.58], [-8.16, 6.33, 21.57], [-8.9, 3.48, 22.43], [-5.43, 7.23, 22.42], [-7.79, 0.95, 23.5], [-6.47, 4.71, 23.57], [-0.08, 3.77, 24.51], [-0.03, 7.47, 24.14], [-7.12, 5.63, 24.39], [-7.17, 1.92, 24.26], [-8.52, 5.65, 24.42], [-5.8, 1.99, 24.44], [-6.4, 6.49, 25.12], [-7.95, 2.75, 24.98], [-2.38, 2.92, 46.94], [-0.09, 1.17, 46.76], [-5.08, 3.85, 46.82], [-5.0, 6.42, 45.33], [-0.15, 6.89, 45.18], [-1.96, 5.24, 45.2], [-7.81, 5.39, 45.09], [-3.16, 1.32, 44.73], [-6.82, 1.23, 44.37], [-5.07, 2.76, 44.67], [-9.24, 2.94, 44.2], [-0.29, 0.35, 42.94], [-4.96, 4.46, 42.93], [-2.52, 6.16, 42.25], [-7.35, 6.42, 42.22], [-0.1, 4.48, 41.63], [-4.87, 0.25, 41.51], [-4.84, 2.88, 40.29], [-0.1, 2.83, 39.89], [-1.99, 1.38, 39.86], [-7.72, 1.4, 39.86], [-2.95, 5.14, 39.4], [-6.76, 5.13, 39.41], [-4.86, 6.58, 39.38], [-0.08, 6.62, 38.97], [-0.1, 3.99, 37.76], [-4.86, 0.73, 37.63], [-2.48, 2.51, 37.01], [-7.25, 2.51, 37.01], [-0.1, 0.73, 36.39], [-4.87, 3.99, 36.26], [-4.84, 6.62, 35.04], [-0.1, 6.58, 34.64], [-1.99, 5.13, 34.61], [-7.72, 5.15, 34.61], [-2.95, 1.4, 34.16], [-6.76, 1.38, 34.16], [-4.86, 2.83, 34.13], [-0.08, 2.88, 33.72], [-0.1, 0.25, 32.51], [-4.86, 4.48, 32.38], [-2.5, 6.36, 31.74], [-7.41, 6.07, 31.62], [-0.15, 4.23, 31.07], [-5.11, 0.22, 30.94], [-4.51, 2.88, 29.97], [-0.29, 2.65, 29.28], [-2.16, 1.25, 29.63], [-8.2, 0.89, 28.89], [-2.99, 5.17, 28.98], [-6.62, 4.92, 28.86], [-4.91, 6.6, 28.81], [-1.02, 6.76, 27.71], [-0.21, 3.95, 27.18], [-4.57, 0.79, 27.12], [-6.95, 2.67, 27.09]], "largest_force_eV_per_A": 0.016}, "notes_on_the_results": {"warnings": ["Sr₂SnS₄'s bare levels, and so the dipole, are those of its partly filled plane, and may be far from a real surface's. So may the line-up, where the crystals hardly bond.", "The joined cell has rearranged, moving an atom of Sr in Sr₂SnS₄ by 1.2 Å, and another search could end elsewhere."]}, "run_times": ["structure search with the learned potential PET-MAD and D3 (196 atoms): 434 s on 16 vCPUs (AMD EPYC).", "r²SCAN+rVV10 potentials and edges of a bulk crystal in our DFT code, 2 runs (10 to 14 atoms): 5 to 10 s each on 16 vCPUs (AMD EPYC).", "HSE06 band edges of a bulk crystal in our DFT code, 2 runs (10 to 14 atoms): 11 to 14 s each on 16 vCPUs (AMD EPYC, Intel Xeon).", "r²SCAN+rVV10 relaxation of a slab in our DFT code, 3 runs (56 to 196 atoms): 58 to 398 s each on 16 vCPUs (AMD EPYC, Intel Xeon).", "r²SCAN+rVV10 single point of a slab in our DFT code, 3 runs (56 to 196 atoms): 36 to 292 s each on 16 vCPUs (AMD EPYC, Intel Xeon)."]}